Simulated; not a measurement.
{"title": "I dissolved in MoSi₂, between its sites and at its vacancies", "series": ["I in silicides, at vacancies", "I in silicides, between the sites", "Light impurities in MoSi₂, at Mo vacancies", "Light impurities in MoSi₂, at Si vacancies", "Light impurities in MoSi₂, between the sites"], "method": "Plane-wave PAW DFT in VASP 6.6.1, in a neutral periodic cell of the ideal crystal, of fixed size, with no spin–orbit coupling. The supercells have no spin, though PBEsol tested the guest's main structures for a moment. The learned potentials PET-OMat-S 1.0 and PET-MAD-S 1.6 proposed structures and shaped the optimiser's steps, and give none of the values. r²SCAN relaxed them with quicker settings: a coarse 2×2×2 k-mesh, a smearing of 0.2 eV, a cutoff of 400 eV, and softer PAW datasets, some with fewer semicore shells. Those also gave the guest's force constants, by central differences with the host held still. Its final energies are single points at 500 eV, with the recommended or harder datasets, on a 4×4×4 mesh in the coarse mesh's density (Harris's energy), extrapolated from a smearing of 0.1 eV to none. For those each structure was given any symmetry that it had within 0.1 Å, and stretched to those datasets' lattice, which was relaxed at 800 eV. r²SCAN+rVV10, PBEsol and RPBE gave single points at those structures on the coarse mesh, stretched to each one's own lattice (for r²SCAN+rVV10 only to first order, by the pressure), and take r²SCAN's correction for the mesh and its force constants. Each relaxed its own gases and elements.", "search": "Each potential relaxed the guest from starts all over the crystal and within 2.8 Å of each vacancy, and shook the lowest forms. Forms with a neighbour of another element in the vacancy, and the guest at that neighbour's site, were also sought. r²SCAN screened the unlike low ones by single points, and relaxed the likeliest. A lower form can be missed, and the guest meets no other defect or guest. Twenty random cases were searched again, harder and from another seed but with the same potentials. They gave no lower interstitial, and one trap that was 0.04 eV lower. ", "definitions": "A solution energy is that of putting one guest atom in the crystal, in the lowest form found, and is positive where that costs energy. It's static unless it has the zero-point energies, of the guest and the gas alone. At a vacancy the guest may take the empty site or lie beside it, and the removed atom joins its own pure element (body-centred cubic Mo; diamond-cubic Si), so those energies are lower in a crystal that is poor in that element, and the sites are not for one equilibrium. A binding energy is that gained when an interstitial guest meets a vacancy that is already there. A solubility is the guests per host atom in equilibrium with 1 bar of each named gas, for an ideal gas and guests that don't meet. Above about −2 it only says how far the guest's activity must fall for the solution to be dilute, and any compound that the guest forms with the host would cap it. Values at a temperature count the guest's own harmonic vibrations and its equivalent places, but not the host's vibrations, expansion, melting or changes of phase, which can be worth a decade or two. A relaxation volume is the defect's swelling of the crystal at a fixed shape: the rise in the cell's pressure times its volume, over the bulk modulus for an even scaling of the perfect crystal. A free crystal's can differ much where the crystal is anisotropic or its atoms shift under pressure, and a small one even in sign. The strain energy is roughly what the even swelling would release, and hasn't been taken off.", "known_errors": "We found no sound measurement for this sort of guest and host, so these values are unchecked. In tests, a still finer mesh moved solution and binding energies by up to 0.07 eV (6%) in eight cases, harder datasets at 600 eV by up to 0.04 eV (1%) in six, and a self-consistent density moved five solution energies by up to 0.03 eV (1%). Seventeen metals' vacancies were within 3% of a second program's. The fine mesh's own correction can be 0.6 eV (20 to 60%), so the other methods, which borrow it, aren't wholly independent. The cell's size wasn't tested. Relaxation volumes come from the coarse mesh, and were up to 12% off for five interstitials, and probably about 20% for copper's vacancy, though one doubtful test gave 50%.", "doubts": ["Some of these results are doubtful; see the notes after them."], "host": {"name": "MoSi₂", "structure": "tetragonal MoSi₂ type", "space_group": "I4/mmm (139)", "r²SCAN lattice constants, Å": [3.204, 3.204, 7.823], "r²SCAN bulk modulus, under a uniform stretch with no relaxation, GPa": 222, "supercell": "192 sites, about 15 Å or more from their images", "formation energy, eV per atom": {"r²SCAN": -0.46, "r²SCAN+rVV10": -0.49, "PBEsol": -0.6, "RPBE": -0.47}, "r²SCAN mean Bader charges, e": {"Mo": 0.13, "Si": -0.07}}, "forms": {"as an interstitial": {"solution energy, eV": {"from I₂ gas": {"static": {"r²SCAN": 10.57, "r²SCAN+rVV10": 10.37, "PBEsol": 9.75, "RPBE": 10.17}, "with zero-point energies": {"r²SCAN": 10.6, "r²SCAN+rVV10": 10.4, "PBEsol": 9.78, "RPBE": 10.2}}, "from HI, leaving H₂": {"static": {"r²SCAN": 10.65, "r²SCAN+rVV10": 10.44, "PBEsol": 9.83, "RPBE": 10.21}, "with zero-point energies": {"r²SCAN": 10.68, "r²SCAN+rVV10": 10.46, "PBEsol": 9.86, "RPBE": 10.24}}}, "agreement": "r²SCAN, r²SCAN+rVV10, PBEsol and RPBE put the static solution energy from I₂ gas from 9.75 to 10.57 eV, a spread of 8% of r²SCAN's value.", "log₁₀ of the solubility in this form": {"under I₂": {"100 °C": {"r²SCAN": -148.0, "r²SCAN+rVV10": -145.3, "PBEsol": -136.8, "RPBE": -142.5}, "400 °C": {"r²SCAN": -84.1, "r²SCAN+rVV10": -82.6, "PBEsol": -78.0, "RPBE": -81.1}, "800 °C": {"r²SCAN": -54.5, "r²SCAN+rVV10": -53.5, "PBEsol": -50.6, "RPBE": -52.6}}, "under HI and H₂": {"100 °C": {"r²SCAN": -149.7, "r²SCAN+rVV10": -146.8, "PBEsol": -138.6, "RPBE": -143.7}, "400 °C": {"r²SCAN": -85.3, "r²SCAN+rVV10": -83.7, "PBEsol": -79.2, "RPBE": -82.0}, "800 °C": {"r²SCAN": -55.3, "r²SCAN+rVV10": -54.3, "PBEsol": -51.5, "RPBE": -53.3}}}, "r²SCAN's lowest form": {"form": "The guest is on a site of Si, 0.06 Å from its centre. Site with no atom of its own within 0.7 Å: Si (2.5 Å from the guest). An atom of Si (3.0 Å from the guest) lies off the sites, or shares one. An atom of Si (3.2 Å from the guest) lies off the sites, or shares one.", "guest's nearest atoms' distances, Å": {"Mo": [2.69, 2.7, 2.7, 2.71, 2.71], "Si": [2.79, 2.79, 2.82, 2.82, 2.98, 3.21, 3.23, 3.26, 3.26, 3.29]}, "guest's Bader charge, e": -0.3, "guest's Bader volume, Å³": 19.0, "quanta of the guest's vibrations, meV": [22, 23, 23], "relaxation volume, Å³": 31.5, "strain energy of the fixed cell, eV": 0.27, "atoms around the guest (x y z from it, Å)": "Mo 0.03 0.00 -2.69; Mo -1.65 1.75 1.23; Mo -1.65 -1.75 1.23; Mo 1.70 -1.70 1.23; Mo 1.70 1.70 1.23; Si -1.67 -1.71 -1.43; Si -1.67 1.71 -1.43; Si 1.72 1.70 -1.44; Si 1.72 -1.70 -1.44; Si 0.98 0.00 2.82; Si -1.25 0.00 2.95; Si -3.23 0.00 -0.07; Si 0.02 3.26 -0.07; Si 0.02 -3.26 -0.07; Si 3.29 0.00 -0.07"}}, "at the Mo vacancy": {"lone vacancy's formation energy, eV": {"r²SCAN": 4.01, "r²SCAN+rVV10": 4.09, "PBEsol": 3.86, "RPBE": 3.62}, "solution energy, with the making of the vacancy, eV": {"from I₂ gas": {"static": {"r²SCAN": 10.21, "r²SCAN+rVV10": 9.99, "PBEsol": 9.0, "RPBE": 9.53}, "with zero-point energies": {"r²SCAN": 10.24, "r²SCAN+rVV10": 10.01, "PBEsol": 9.03, "RPBE": 9.55}}, "from HI, leaving H₂": {"static": {"r²SCAN": 10.29, "r²SCAN+rVV10": 10.06, "PBEsol": 9.09, "RPBE": 9.57}, "with zero-point energies": {"r²SCAN": 10.31, "r²SCAN+rVV10": 10.08, "PBEsol": 9.11, "RPBE": 9.59}}}, "binding energy, eV": {"static": {"r²SCAN": 4.37, "r²SCAN+rVV10": 4.47, "PBEsol": 4.61, "RPBE": 4.26}, "with zero-point energies": {"r²SCAN": 4.37, "r²SCAN+rVV10": 4.48, "PBEsol": 4.61, "RPBE": 4.26}}, "agreement": "r²SCAN, r²SCAN+rVV10, PBEsol and RPBE put the static binding energy from 4.26 to 4.61 eV, a spread of 8% of r²SCAN's value.", "log₁₀ of the vacancies per host atom that would trap half of the guests": {"100 °C": {"r²SCAN": -59.6, "r²SCAN+rVV10": -61.1, "PBEsol": -62.9, "RPBE": -58.2}, "400 °C": {"r²SCAN": -33.3, "r²SCAN+rVV10": -34.1, "PBEsol": -35.2, "RPBE": -32.5}, "800 °C": {"r²SCAN": -21.2, "r²SCAN+rVV10": -21.7, "PBEsol": -22.3, "RPBE": -20.7}}, "in r²SCAN": {"form": "The guest is on a site of Mo, 0.62 Å from its centre.", "guest's nearest atoms' distances, Å": {"Si": [2.51, 2.51, 2.51, 2.85, 2.85, 2.88, 2.88, 3.13, 3.13, 3.13], "Mo": [2.8]}, "guest's Bader charge, e": -0.62, "guest's Bader volume, Å³": 20.9, "quanta of the guest's vibrations, meV": [18, 19, 23], "relaxation volume, Å³": 17.9, "strain energy of the fixed cell, eV": 0.09, "atoms around the guest (x y z from it, Å)": "Si -1.34 -1.89 -0.97; Si -1.34 1.89 -0.97; Si 0.39 0.00 -2.48; Mo -2.77 0.00 0.46; Si -1.26 1.76 1.85; Si -1.26 -1.76 1.85; Si 2.16 1.72 -0.83; Si 2.16 -1.72 -0.83; Si 2.03 -1.61 1.75; Si 2.03 1.61 1.75; Si 0.44 0.00 3.10; Mo 0.42 3.24 0.47; Mo 0.42 -3.24 0.47"}}, "at the Si vacancy": {"lone vacancy's formation energy, eV": {"r²SCAN": 2.37, "r²SCAN+rVV10": 2.5, "PBEsol": 2.59, "RPBE": 2.14}, "solution energy, with the making of the vacancy, eV": {"from I₂ gas": {"static": {"r²SCAN": 5.37, "r²SCAN+rVV10": 5.13, "PBEsol": 4.72, "RPBE": 5.39}, "with zero-point energies": {"r²SCAN": 5.4, "r²SCAN+rVV10": 5.17, "PBEsol": 4.75, "RPBE": 5.42}}, "from HI, leaving H₂": {"static": {"r²SCAN": 5.45, "r²SCAN+rVV10": 5.2, "PBEsol": 4.8, "RPBE": 5.42}, "with zero-point energies": {"r²SCAN": 5.48, "r²SCAN+rVV10": 5.23, "PBEsol": 4.83, "RPBE": 5.46}}}, "binding energy, eV": {"static": {"r²SCAN": 7.57, "r²SCAN+rVV10": 7.74, "PBEsol": 7.63, "RPBE": 6.92}, "with zero-point energies": {"r²SCAN": 7.57, "r²SCAN+rVV10": 7.73, "PBEsol": 7.62, "RPBE": 6.92}}, "agreement": "r²SCAN, r²SCAN+rVV10, PBEsol and RPBE put the static binding energy from 6.92 to 7.74 eV, a spread of 11% of r²SCAN's value.", "log₁₀ of the vacancies per host atom that would trap half of the guests": {"100 °C": {"r²SCAN": -101.7, "r²SCAN+rVV10": -103.9, "PBEsol": -102.4, "RPBE": -92.9}, "400 °C": {"r²SCAN": -56.1, "r²SCAN+rVV10": -57.3, "PBEsol": -56.5, "RPBE": -51.2}, "800 °C": {"r²SCAN": -35.0, "r²SCAN+rVV10": -35.8, "PBEsol": -35.2, "RPBE": -31.9}}, "in r²SCAN": {"form": "The guest is on a site of Si, 0.03 Å from its centre.", "guest's nearest atoms' distances, Å": {"Mo": [2.64, 2.64, 2.64, 2.64, 2.64], "Si": [2.75, 2.77, 2.77, 2.77, 2.77, 3.26, 3.26, 3.26, 3.26]}, "guest's Bader charge, e": -0.36, "guest's Bader volume, Å³": 18.3, "quanta of the guest's vibrations, meV": [25, 25, 27], "relaxation volume, Å³": 10.7, "strain energy of the fixed cell, eV": 0.03, "atoms around the guest (x y z from it, Å)": "Mo 0.00 0.00 2.64; Mo 1.62 -1.62 -1.33; Mo -1.62 -1.62 -1.33; Mo 1.62 1.62 -1.33; Mo -1.62 1.62 -1.33; Si 0.00 0.00 -2.75; Si -1.71 1.71 1.37; Si 1.71 -1.71 1.37; Si -1.71 -1.71 1.37; Si 1.71 1.71 1.37; Si -3.26 0.00 -0.03; Si 0.00 3.26 -0.03; Si 3.26 0.00 -0.03; Si 0.00 -3.26 -0.03"}}}, "notes_on_the_results": {"doubts": ["Vacancies' energies converge slowly with the cell's size in MoSi₂ and WSi₂. ", "The fixed cell holds 0.27 eV of strain with the lowest interstitial, and in a larger one its energy would probably be lower by half of that or more."]}, "run_times": ["a perfect crystal, relaxed in r²SCAN in VASP, 4 runs (1 to 3 atoms): 74 to 603 s each on 32 vCPUs (AMD EPYC, Intel Xeon).", "a perfect crystal, relaxed in PBEsol in VASP, 3 runs (1 to 3 atoms): 35 to 330 s each on 32 vCPUs (AMD EPYC).", "a perfect crystal, relaxed in RPBE in VASP, 3 runs (1 to 3 atoms): 33 to 336 s each on 32 vCPUs (AMD EPYC, Intel Xeon).", "a perfect crystal, relaxed in r²SCAN+rVV10 in VASP, 3 runs (1 to 3 atoms): 50 to 656 s each on 32 vCPUs (AMD EPYC).", "a reference gas, relaxed in r²SCAN in VASP, with its vibrations, 3 runs (2 atoms): 191 to 381 s each on 16 vCPUs (AMD EPYC, Intel Xeon).", "a reference gas, relaxed in PBEsol in VASP, with its vibrations, 3 runs (2 atoms): 65 to 195 s each on 16 vCPUs (AMD EPYC).", "a reference gas, relaxed in RPBE in VASP, with its vibrations, 3 runs (2 atoms): 65 to 102 s each on 16 vCPUs (AMD EPYC).", "a reference gas, relaxed in r²SCAN+rVV10 in VASP, with its vibrations, 3 runs (2 atoms): 435 to 550 s each on 16 vCPUs (AMD EPYC, Intel Xeon).", "single points in r²SCAN and r²SCAN+rVV10 in VASP, with Bader charges by critic2, and r²SCAN's levels on the fine mesh, 8 runs (191 to 193 atoms): 5,905 to 11,206 s each on 32 vCPUs (AMD EPYC, Intel Xeon).", "a PBEsol single point in VASP, on the coarse mesh, 8 runs (191 to 193 atoms): 1,586 to 2,067 s each on 16 vCPUs (AMD EPYC, Intel Xeon).", "a RPBE single point in VASP, on the coarse mesh, 8 runs (191 to 193 atoms): 1,769 to 2,868 s each on 16 vCPUs (AMD EPYC, Intel Xeon).", "a search for forms and paths with the learned potential PET-OMat-S 1.0, which only proposes structures (193 atoms): 2,768 s on 8 vCPUs (AMD EPYC).", "a search for forms and paths with the learned potential PET-MAD-S 1.6, which only proposes structures (193 atoms): 2,402 s on 8 vCPUs (AMD EPYC).", "the choice of the next runs, with any further paths from the learned potential PET-OMat-S 1.0, 14 runs: 2 to 114 s each on 4 vCPUs (AMD EPYC, Intel Xeon).", "a r²SCAN single point in VASP, to screen a proposed structure, 53 runs (191 to 193 atoms): 1,118 to 3,832 s each on 16 vCPUs (AMD EPYC, Intel Xeon).", "a r²SCAN relaxation in VASP, with the guest's force constants, 7 runs (192 to 193 atoms): 3,944 to 14,750 s each on 32 vCPUs (AMD EPYC, Intel Xeon).", "a r²SCAN search for a saddle in VASP, with the guest's force constants and a descent to its ends, 7 runs (193 atoms): 6,484 to 22,526 s each on 32 vCPUs (AMD EPYC, Intel Xeon).", "a r²SCAN search for a saddle in VASP, from an elastic band, with the guest's force constants and a descent to its ends, 4 runs (193 atoms): 17,250 to 56,508 s each on 32 vCPUs (AMD EPYC, Intel Xeon).", "PBEsol single points in VASP, with and without spin, 4 runs (192 to 193 atoms): 4,296 to 6,011 s each on 16 vCPUs (AMD EPYC, Intel Xeon).", "a search for single sites' forms with the learned potential PET-MAD-S 1.6, which only proposes structures, 2 runs (191 atoms): 573 to 1,244 s each on 4 vCPUs (AMD EPYC).", "a search for single sites' forms with the learned potential PET-OMat-S 1.0, which only proposes structures, 2 runs (191 atoms): 472 to 857 s each on 4 vCPUs (AMD EPYC).", "a r²SCAN relaxation in VASP, 2 runs (191 atoms): 2,771 to 3,642 s each on 32 vCPUs (Intel Xeon).", "a search for the guest's forms at a vacancy with the learned potential PET-OMat-S 1.0, which only proposes structures, 4 runs (192 atoms): 153 to 461 s each on 8 vCPUs (AMD EPYC, Intel Xeon).", "a search for the guest's forms at a vacancy with the learned potential PET-MAD-S 1.6, which only proposes structures, 2 runs (192 atoms): 303 to 635 s each on 8 vCPUs (AMD EPYC)."]}